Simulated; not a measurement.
{"formula": "LaCu9Sn4", "space_group": "I4/mcm", "property": "Bader charges", "method": {"name": "r²SCAN, with Bader's analysis of the density", "program": "our DFT code", "known_error": "In our tests on over 100 crystals, our DFT code's and VASP's mean charges of an element differed by 0.01 e in the median, and by about 0.3 e at most, in perchlorates, where our DFT code's match a calculation with all the electrons."}, "notes": ["A Bader charge is not an oxidation state: in a salt it's usually smaller, and in an alloy it also counts how the atoms share the space.", "Our own script averages the atoms' charges, and gives any maximum of the density on a bond between two like atoms of a non-metal or metalloid to those atoms.", "Electrons between the atoms, as in an electride, count as an atom's unless the density has a maximum there.", "The values leave out spin–orbit coupling."], "caution": "The crystal's structure or ground state is in some doubt; see the notes after the results.", "structure": {"cell": {"a": 8.59, "c": 12.358}, "sites": [["La", "4a", 0, 0, 0.25], ["Cu", "4d", 0, 0.5, 0], ["Cu", "16k", 0.0545, 0.2008, 0], ["Cu", "16l", 0.1083, 0.6083, 0.3267], ["Sn", "16l", 0.1848, 0.6848, 0.1265]], "relaxed_in": "r²SCAN", "starting_structure": "a guess, made by putting other elements into another crystal's structure, and relaxing or resizing it with learned potentials"}, "values": {"mean_charges_e": {"La": 1.54, "Cu": -0.17, "Sn": 0.0}, "mean_basin_volumes_Å3": {"La": 23.4, "Cu": 13.7, "Sn": 20.4}}, "ground_state": {"method": "r²SCAN", "program": "our DFT code", "energy_above_hull_meV_per_atom": 0, "magnetic_order": "none"}, "notes_on_the_results": {"notes": ["The remaining notes are on the crystal's structure and ground state.", "Learned potentials relaxed some other structures of this formula and put them higher, and DFT didn't calculate them, so one may still be lower."]}, "run_times": {"this_property": ["Our DFT code, r²SCAN single point with Bader charges (28 atoms, 200 k-points): 56 s on 16 vCPUs (Intel Xeon)."]}}